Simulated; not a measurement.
{"series": "Adsorption of the chlorosilanes on graphite(0001), beyond DFT", "what_changes": "the number of Cl", "about": "These values are gathered from the members' own records, and the series may have further members that aren't given here. A pair of members is compared in the methods that have both. The methods disagree on it if two put it in opposite orders, each by more than any stated margin, and it's otherwise too close to tell if one is within that margin. Signs are counted likewise. A percentage is null where the mean size is within the margin. Agreement between methods doesn't show that they're right.", "quantities": [{"quantity": "adsorption energy, in eV", "methods_and_checks": ["Plane-wave PAW DFT, with one adsorbate in a periodic slab's cell. A learned potential proposed the poses, r²SCAN+rVV10 relaxed the best, and the other functionals took its lowest structure, which they relaxed again on metals and left as it was elsewhere, so another form may be lower in them. Each value is for the lowest structure found in which the adsorbate stays whole, counted from the clean slab and the free adsorbate, and is negative for binding. A member that reacted in every start, or in effect in its lowest structure, is missing. Reactions weren't searched for and no barrier was calculated, so a member with no remark on a lower product may be only metastable too. Members can also differ in their cell, as each one's coverage shows, and unlike surfaces in their slab's thickness and in how fully they're ended. The methods beyond DFT are single points on r²SCAN+rVV10's structures. The RPA takes the whole slab and PBEsol's orbitals, and rSE adds renormalised single excitations. A CCSD(T)-corrected value is RPA+rSE's on the slab, or failing that r²SCAN+rVV10's, plus CCSD(T)'s difference from it on a capped cluster."], "members": [{"member": "SiH4", "note": "0.8 per nm²; no bond to the surface; in r²SCAN+rVV10 its class is unchecked against measurements; in RPA its class is unchecked against measurements", "RPA": -0.19, "r²SCAN+rVV10": -0.23, "rev-vdW-DF2": -0.23, "RPBE-D3": -0.22}, {"member": "SiCl4", "note": "0.8 per nm²; no bond to the surface; in r²SCAN+rVV10 its class is unchecked against measurements; in RPA its class is unchecked against measurements", "RPA": -0.38, "r²SCAN+rVV10": -0.43, "rev-vdW-DF2": -0.4, "RPBE-D3": -0.39}], "agreement": {"margin": 0.05, "all methods": {"on_each_member's_sign": {"agree": 2, "disagree": 0}, "on_each_pair's_order": {"agree": 1, "disagree": 0}}, "r²SCAN+rVV10 against RPA": {"on_each_member's_sign": {"agree": 2, "disagree": 0}, "on_each_pair's_order": {"agree": 1, "disagree": 0}, "mean_difference": -0.045, "mean_absolute_difference_as_percent_of_the_mean_size": 15.8, "mean_absolute_difference_in_changes_between_members_as_percent_of_their_mean_size": 5.3}, "rev-vdW-DF2 against RPA": {"on_each_member's_sign": {"agree": 2, "disagree": 0}, "on_each_pair's_order": {"agree": 1, "disagree": 0}, "mean_difference": -0.03, "mean_absolute_difference_as_percent_of_the_mean_size": 10.5, "mean_absolute_difference_in_changes_between_members_as_percent_of_their_mean_size": 10.5}, "RPBE-D3 against RPA": {"on_each_member's_sign": {"agree": 2, "disagree": 0}, "on_each_pair's_order": {"agree": 1, "disagree": 0}, "mean_difference": -0.02, "mean_absolute_difference_as_percent_of_the_mean_size": 7.0, "mean_absolute_difference_in_changes_between_members_as_percent_of_their_mean_size": 10.5}}}]}